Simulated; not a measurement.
{"formula": "La2Ni4AgSi3", "space_group": "P-4m2", "property": "orbital make-up of the electronic states", "method": {"name": "r²SCAN, with Löwdin's projections of the states", "program": "our DFT code", "known_error": "In our tests on 61 crystals, our DFT code and VASP agreed within 0.05 eV on a centre and 1 point on a share nine times in ten, but another choice of orbitals often changes a share by 10 to 60% of itself, and typically moves a centre by 0.1 eV, or by 0.3 for an early metal's d and 0.7 for a metal's p."}, "notes": ["Our DFT code projects the states on free atoms' orbitals, made orthogonal by Löwdin's method, and our own script averages over energy, so counts and shares are approximate.", "A shell's centre is the mean energy of the middle 80% of its filled states, over all its element's atoms, and its marks are the means around their 10% and 90% points. Its count includes its share of the bonds, so a formally empty shell has one too.", "Energies are from the Fermi level, and states are counted down to −12 eV, or −17 for La 5d and Si 3p. A shell may have gaps between its marks, so its centre is a mean and needn't be a level. Weight in a distant band can pull a mark far out, and the centre too.", "Densities of states are of both spins, and are converged to about 5%, except beside narrow peaks and in dips. Those at the Fermi level are averaged over about 0.1 eV, so beside a steep edge they take in its tail.", "The rest of the states lies in shells that aren't named, such as most elements' outer s, or in no orbital, as between the atoms. Most metals' empty p shells aren't projected on, so their neighbours' counts and shares take in part of that weight.", "The d shell of La is wide enough to take in part of the neighbours' states, so its weight in the filled states and at the Fermi level can be too high.", "The f shell of La is empty in the free atom, so its count is mixed in from other states, and its weight in the filled states and at the Fermi level depends much on the projection."], "values": {"filled_shells": {"La 5d": {"electrons_per_atom": 2.3, "centre_eV": -2.81, "lower_mark_eV": -7.5, "upper_mark_eV": -0.3}, "La 4f": {"electrons_per_atom": 0.2, "centre_eV": -1.93, "lower_mark_eV": -5.1, "upper_mark_eV": -0.3}, "Ni 3d": {"electrons_per_atom": 8.9, "centre_eV": -1.94, "lower_mark_eV": -3.4, "upper_mark_eV": -0.9}, "Ag 4d": {"electrons_per_atom": 9.7, "centre_eV": -5.41, "lower_mark_eV": -5.9, "upper_mark_eV": -3.4}, "Si 3p": {"electrons_per_atom": 3.1, "centre_eV": -3.1, "lower_mark_eV": -5.9, "upper_mark_eV": -0.6}}, "states_at_the_fermi_level_per_eV_per_atom": 0.67, "mean_states_per_eV_per_atom_in_ranges_from_the_fermi_level": {"−1.5 to 0 eV": 0.94, "−0.3 to 0 eV": 0.72, "0 to 0.3 eV": 0.57, "0 to 1.5 eV": 0.47}, "shares_at_the_fermi_level_percent": {"Ni 3d": 40, "Si 3p": 24, "La 5d": 21, "La 4f": 3, "Ag 4d": 2, "the rest": 11}, "states_at_the_fermi_level_per_eV_per_atom_of_its_element": {"La 5d": 0.7, "La 4f": 0.083, "Ni 3d": 0.66, "Ag 4d": 0.11, "Si 3p": 0.54}}, "structure": {"cell": {"a": 4.166, "c": 9.631}, "sites": [["La", "2g", 0, 0.5, 0.246], ["Ni", "1a", 0, 0, 0], ["Ni", "1b", 0.5, 0.5, 0], ["Ni", "2g", 0, 0.5, 0.6423], ["Ag", "1c", 0.5, 0.5, 0.5], ["Si", "1d", 0, 0, 0.5], ["Si", "2g", 0, 0.5, 0.8833]], "relaxed_in": "r²SCAN", "starting_structure": "a guess, made by putting other elements into a known structure and scaling its cell"}, "ground_state": {"method": "r²SCAN", "program": "our DFT code", "energy_above_hull_meV_per_atom": 84, "magnetic_order": "none"}, "notes_on_the_results": {"notes": ["Within 1.5 eV of the Fermi level the density of states, per eV and atom and averaged over about 0.1 eV, is highest (2.51) at the lower end of that range. Within 1.5 eV of the Fermi level it is lowest (0.32) at +0.65 eV."]}, "run_times": {"this_property": ["Our DFT code, r²SCAN single point with density of states (10 atoms, 324 k-points, 1,792-point k-mesh for the density of states): 35 s on 16 vCPUs (AMD EPYC)."]}}